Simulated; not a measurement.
{"formula": "Gd2Sc2Ge2C", "space_group": "I4/mmm", "property": "Bader charges", "method": {"name": "r²SCAN, with Bader's analysis of the density", "program": "our DFT code", "known_error": "In our tests on over 100 crystals, our DFT code's and VASP's mean charges of an element differed by 0.01 e in the median, and by about 0.3 e at most, in perchlorates, where our DFT code's match a calculation with all the electrons."}, "notes": ["A Bader charge is not an oxidation state: in a salt it's usually smaller, and in an alloy it also counts how the atoms share the space.", "Our own script averages the atoms' charges, and gives any maximum of the density on a bond between two like atoms of a non-metal or metalloid to those atoms.", "Electrons between the atoms, as in an electride, count as an atom's unless the density has a maximum there.", "The remaining notes are on the crystal's structure and ground state.", "r²SCAN can choose the wrong magnetic order in a metal."], "values": {"mean_charges_e": {"Gd": 1.57, "Sc": 1.6, "Ge": -2.08, "C": -2.17}, "mean_basin_volumes_Å3": {"Gd": 19.7, "Sc": 10.7, "Ge": 35.5, "C": 16.0}}, "structure": {"cell": {"a": 4.408, "c": 15.229}, "sites": [["Gd", "4e", 0, 0, 0.1653], ["Sc", "4c", 0, 0.5, 0], ["Ge", "4e", 0, 0, 0.3683], ["C", "2a", 0, 0, 0]], "relaxed_in": "r²SCAN", "starting_structure": "a guess, made by putting other elements into another crystal's structure, and relaxing or resizing it with learned potentials"}, "ground_state": {"method": "r²SCAN", "program": "our DFT code", "energy_above_hull_meV_per_atom": 0, "magnetic_order": "antiferromagnetic"}, "run_times": {"this_property": ["Our DFT code, r²SCAN single point with Bader charges (14 atoms, 288 k-points, spin-polarised): 69 s on 16 vCPUs (Intel Xeon)."]}}